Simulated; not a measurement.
{"series": "Adsorption of the metal carbonyls on hydroxylated α-Al₂O₃(0001), with 15.3 bridging OH per nm²", "what_changes": "the metal", "about": "These values are gathered from the members' own records, and the series may have further members that aren't given here. A pair of members is compared in the methods that have both. The methods disagree on it if two put it in opposite orders, each by more than any stated margin, and it's otherwise too close to tell if one is within that margin. Signs are counted likewise. A percentage is null where the mean size is within the margin. Agreement between methods doesn't show that they're right.", "quantities": [{"quantity": "adsorption energy, in eV", "methods_and_checks": ["Plane-wave PAW DFT, with one adsorbate in a periodic slab's cell. A learned potential proposed the poses, r²SCAN+rVV10 relaxed the best, and the other functionals took its lowest structure, which they relaxed again on metals and left as it was elsewhere, so another form may be lower in them. Each value is for the lowest structure found in which the adsorbate stays whole, counted from the clean slab and the free adsorbate, and is negative for binding. A member that reacted in every start, or in effect in its lowest structure, is missing. Reactions weren't searched for and no barrier was calculated, so a member with no remark on a lower product may be only metastable too. Members can also differ in their cell, as each one's coverage shows, and unlike surfaces in their slab's thickness and in how fully they're ended."], "members": [{"member": "Cr(CO)6", "note": "0.7 per nm²; hydrogen-bonded; its class is unchecked against measurements", "r²SCAN+rVV10": -0.45, "rev-vdW-DF2": -0.37, "RPBE-D3": -0.49, "HSE06-D3": -0.54, "ωB97M-V": -0.47}, {"member": "Fe(CO)5", "note": "0.7 per nm²; hydrogen-bonded; its class is unchecked against measurements", "r²SCAN+rVV10": -0.62, "rev-vdW-DF2": -0.51, "RPBE-D3": -0.65, "HSE06-D3": -0.73, "ωB97M-V": -0.65}, {"member": "Ni(CO)4", "note": "0.7 per nm²; hydrogen-bonded; its class is unchecked against measurements", "r²SCAN+rVV10": -0.53, "rev-vdW-DF2": -0.42, "RPBE-D3": -0.53, "HSE06-D3": -0.59, "ωB97M-V": -0.54}, {"member": "W(CO)6", "note": "0.7 per nm²; hydrogen-bonded; its class is unchecked against measurements", "r²SCAN+rVV10": -0.46, "rev-vdW-DF2": -0.38, "RPBE-D3": -0.51, "HSE06-D3": -0.57, "ωB97M-V": -0.48}], "agreement": {"margin": 0.05, "all methods": {"on_each_member's_sign": {"agree": 4, "disagree": 0}, "on_each_pair's_order": {"agree": 3, "disagree": 0, "too_close_to_tell": 3}}, "rev-vdW-DF2 against r²SCAN+rVV10": {"on_each_member's_sign": {"agree": 4, "disagree": 0}, "on_each_pair's_order": {"agree": 3, "disagree": 0, "too_close_to_tell": 3}, "mean_difference": 0.095, "mean_absolute_difference_as_percent_of_the_mean_size": 18.4, "mean_absolute_difference_in_changes_between_members_as_percent_of_their_mean_size": 20.7}, "RPBE-D3 against r²SCAN+rVV10": {"on_each_member's_sign": {"agree": 4, "disagree": 0}, "on_each_pair's_order": {"agree": 3, "disagree": 0, "too_close_to_tell": 3}, "mean_difference": -0.03, "mean_absolute_difference_as_percent_of_the_mean_size": 5.8, "mean_absolute_difference_in_changes_between_members_as_percent_of_their_mean_size": 27.6}, "HSE06-D3 against r²SCAN+rVV10": {"on_each_member's_sign": {"agree": 4, "disagree": 0}, "on_each_pair's_order": {"agree": 3, "disagree": 0, "too_close_to_tell": 3}, "mean_difference": -0.0925, "mean_absolute_difference_as_percent_of_the_mean_size": 18.0, "mean_absolute_difference_in_changes_between_members_as_percent_of_their_mean_size": 29.3}, "ωB97M-V against r²SCAN+rVV10": {"on_each_member's_sign": {"agree": 4, "disagree": 0}, "on_each_pair's_order": {"agree": 5, "disagree": 0, "too_close_to_tell": 1}, "mean_difference": -0.02, "mean_absolute_difference_as_percent_of_the_mean_size": 3.9, "mean_absolute_difference_in_changes_between_members_as_percent_of_their_mean_size": 10.3}}}]}